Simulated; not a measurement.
{"material": "P2/c ZnWO₄(010) on R-3c FeBO₃(10-11)", "family": "junctions of semiconductors and insulators", "design": {"substrate": "FeBO3", "film": "ZnWO4", "fit": 1}, "method": "One abrupt interface between two stoichiometric slabs in vacuum, at 0 K, with the film strained to the substrate. Indices are on the axes of each space group's standard setting. Each crystal was relaxed beforehand in r²SCAN+rVV10 in VASP. The learned potential PET-MAD ranked its faces and endings, and with D3 chose the arrangement, and but for magnetic metals and some other magnets set the film's thinning and inner displacements and each slab's far face, which DFT holds as they are. r²SCAN+rVV10 in our DFT code (PAW, 480 eV, dipole correction) relaxed up to 6 Å on each side of the interface, and the same atoms of each slab alone, for up to three pairs of endings. The values are those of the pair with the highest work of separation less the cost of its two cuts, which is the potential's less what the bare slabs gain in DFT. Band edges are those of the unstrained bulk crystals in HSE06, plus any spin–orbit shift from r²SCAN in VASP, lined up by the atoms' potentials in each slab's middle, and followed to the interface along any field there.", "check_against_measurements": {"summary": "The valence offsets were compared with published measurements on 103 pairs, whatever face was measured, and the conduction offsets on 40, many of them derived from measured gaps. They were 0.91 and 0.93 eV off (root mean square). Half of the valence offsets were within 0.38 eV, but 19 missed by over 1 eV, and the worst by 3.9 eV. Sorted afterwards, those with a face that is said to be made neutral by a partly filled plane, or with a warning of a field, did no better than predicting no change, and those with a gap of over 6 eV were about 1.2 eV off. The work and the dipole are unchecked. About a fifth of the library was added after this comparison: most of its magnets, ordered alloys and semimetals, every crystal of over 24 atoms, and those with Pr, Nd or a noble gas.", "properties": {"valence offset": {"bar": "missed, with a mean error in a change of 0.92 eV, against a bar of 0.35 and 1.76 for predicting no change", "least_change_taken_as_resolved": "0.95 eV"}, "conduction offset": {"bar": "missed, with a mean error in a change of 0.70 eV, against a bar of 0.35 and 1.42 for predicting no change", "least_change_taken_as_resolved": "0.95 eV"}}}, "known_limit": "Our DFT code often warns that a k-mesh, which is shifted off Γ, lacks the crystal's symmetry. For 107 bulk crystals with that warning, the HSE06 gaps were within 0.1 eV of VASP's. Its effect on the slabs is untested.", "warnings": ["HSE06 can miss a magnet's gap by over 1 eV. It makes those of iron(III)'s and chromium(III)'s oxides too wide, and those of manganese(II)'s compounds too narrow.", "Nothing tests how far the two crystals would react in time, or whether this interface could be grown. Other faces, endings or oxygen contents can give very different values."], "caution": "Some of these results are doubtful; see the notes after them.", "substrate": {"formula": "FeBO3", "space_group": "R-3c", "lattice_lengths_A": [4.614, 4.614, 14.378], "face": "(10-11)", "cells_in_the_ending": 2, "outer_planes_before_relaxing": "FeO₂, B₂O₂ at 1.2 Å, Fe₂O₂ at 2.0 Å, O₂ at 2.3 Å", "on_the_relaxed_bare_face": "each element's outermost atom lies at a depth of 0.0 Å for O, 0.4 Å for Fe and 1.0 Å for B", "space_group_note": "The group is that without the spins. The cell was relaxed in a magnetic order of lower symmetry.", "hse06_gap_eV": 3.73, "r2scan_rvv10_gap_without_spin_orbit_coupling_eV": 1.78, "spin_orbit_coupling_included": false, "bare_ionisation_energy_eV": 8.07, "bare_electron_affinity_eV": 4.34}, "film": {"formula": "ZnWO4", "space_group": "P2/c", "lattice_lengths_A": [4.661, 5.689, 4.908], "face": "(010)", "cells_in_the_ending": 1, "outer_planes_before_relaxing": "O₂, Zn at 0.3 Å, W at 1.1 Å, O₂ at 1.6 Å", "on_the_relaxed_bare_face": "each element's outermost atom lies at a depth of 0.0 Å for O, 0.5 Å for Zn and 1.1 Å for W", "note": "The lattice lengths are the unstrained crystal's, and the bare levels the strained film's.", "hse06_gap_eV": 4.35, "r2scan_rvv10_gap_without_spin_orbit_coupling_eV": 3.26, "spin_orbit_coupling_included": true, "bare_ionisation_energy_eV": 8.12, "bare_electron_affinity_eV": 3.77}, "fit": "2 cells of ZnWO₄(010) on 2 of FeBO₃(10-11), with [100] along [1-210], in 45.9 Å² and 186 atoms; the film is strained by +1.4% and −1.1% in the plane and −0.1% along its normal", "values": {"valence_offset_eV": -0.15, "conduction_offset_eV": 0.46, "work_of_separation_J_per_m2": 0.96, "shortest_distance_across_A": 1.86, "interface_dipole_eV": -0.1, "alignment": "straddling (type I), with the lower conduction edge in FeBO₃ and the higher valence edge in FeBO₃"}, "standard_errors": {}, "definitions": {"valence_offset_eV": "The film's valence edge less the substrate's.", "conduction_offset_eV": "The film's conduction edge less the substrate's.", "work_of_separation_J_per_m2": "The energy to part the interface into two relaxed slabs, with the film still strained.", "shortest_distance_across_A": "The shortest distance between an atom of the substrate and one of the film.", "interface_dipole_eV": "How far joining raises the film's levels against the substrate's, from where a common vacuum level puts them."}, "search": ["the learned potential PET-MAD, with D3's dispersion, relaxed 32 placings, and has a work of separation of 0.95 J/m² for this one", "FeBO₃(10-11) is made neutral by a partly filled outer plane, and ends, before relaxing and in 2 cells of its face, in FeO₂, B₂O₂ at 1.2 Å, Fe₂O₂ at 2.0 Å, O₂ at 2.3 Å", "ZnWO₄ ends, before relaxing and in one cell of its face, in O₂, Zn at 0.3 Å, W at 1.1 Å, O₂ at 1.6 Å", "the potential has no spin, and was given Ga in place of Fe"], "other_endings": [], "bonding": "shortest distance across 1.86 Å (O–Fe, the film's atom first); contacts within 1.17 times their covalent radii and 0.7 Å of both atoms' shortest: O–Fe 2.2 per nm² at 1.86 Å, Zn–O 2.2 per nm² at 2.04 Å", "magnetism": ["bulk FeBO₃ is antiferromagnetic, with 4.1 µB on Fe, which came lowest from 6 collinear starts in VASP's r²SCAN before it was relaxed, by 56 meV for each magnetic atom; longer and non-collinear orders weren't tried, and the real crystal's may differ", "in our DFT code's spheres, which differ from VASP's, its magnetic atoms nearest the interface have 3.7 µB on Fe, against 3.7 µB on Fe at the bare face; inside the slab they have 3.8 to 3.9 µB on Fe", "FeBO₃'s cells are counted as magnetic ones, and its slab's moments needn't cancel", "with spins started as in the bulk, the joined cell has 0.0 µB, and its parts 0.0"], "moments_of_the_structures_atoms_bohr_magnetons": [0.13, 0.07, 3.64, 0.01, 0.06, -0.0, -0.15, 0.05, -0.13, -3.7, -3.72, -0.01, -0.02, -0.0, 0.04, -0.01, -0.01, -0.03, -0.01, 3.88, 3.9, -0.01, 0.0, -0.0, 0.0, -0.0, -0.02, 0.02, -0.01, -3.92, -3.83, 0.0, 0.0, 0.0, 0.01, -0.0, -0.0, -0.0, 0.01, 3.93, 3.93, 0.0, -0.0, -0.0, 0.0, -0.0, -0.0, 0.0, -0.0, -3.93, -3.93, -0.0, 0.0, -0.0, -0.0, 0.0, 0.0, 0.0, -0.0, 3.89, 3.92, -0.01, 0.01, 0.0, 0.01, 0.0, 0.0, 0.0, -0.0, -3.9, -3.91, 0.01, 0.04, 0.0, -0.02, 0.0, 0.01, 0.01, -0.02, 3.87, 3.71, -0.0, 0.14, -0.0, 0.1, -0.0, -0.04, -3.73, 0.0, -0.09, 0.0, 0.0, 0.0, -0.0, 0.0, 0.0, 0.0, 0.0, -0.0, -0.0, 0.0, 0.0, 0.0, 0.0, 0.0, -0.0, 0.0, 0.0, 0.0, 0.0, -0.0, 0.0, 0.0, 0.0, -0.0, -0.0, -0.0, -0.0, -0.0, -0.0, -0.0, 0.0, -0.0, -0.0, -0.0, -0.0, -0.0, -0.0, -0.0, -0.0, -0.0, -0.0, -0.01, -0.0, -0.01, -0.0, -0.02, -0.12, 0.0, 0.0, -0.0, -0.0, 0.0, 0.0, 0.0, 0.0, -0.0, 0.0, 0.0, 0.0, 0.0, 0.0, 0.0, -0.0, 0.0, 0.0, 0.0, 0.0, -0.0, 0.0, 0.0, 0.0, -0.0, 0.0, -0.0, -0.0, -0.0, -0.0, -0.0, -0.0, -0.0, -0.0, -0.0, -0.0, -0.0, -0.0, -0.0, 0.0, -0.0, 0.0, -0.0, -0.0, -0.0, 0.0, -0.0, 0.0], "structure": {"cell_A": [[4.614, 0.0, 0.0], [0.0, 9.949, 0.0], [0.0, 0.0, 53.76]], "symbols": "O O Fe B O B O O O Fe Fe O O B O B O O O Fe Fe O O B O B O O O Fe Fe O O B O B O O O Fe Fe O O B O B O O O Fe Fe O O B O B O O O Fe Fe O O B O B O O O Fe Fe O O B O B O O O Fe Fe O O B O B O Fe O O O O Zn W O O O O W Zn O O O O Zn W O O O O W Zn O O O O Zn W O O O O W Zn O O O O Zn W O O O O W Zn O O O O Zn W O O O O W Zn O O O O Zn W O O O O W Zn O O O O Zn W O O O O W Zn O O O O Zn W O O O O W Zn O O", "substrate_atoms": 90, "positions_from_the_learned_potential_A": [[3.03, 3.52, 6.81], [0.85, 1.07, 7.25], [4.58, 2.69, 7.34], [2.39, 4.12, 7.85], [0.99, 4.21, 7.82], [0.04, 0.1, 7.94], [3.38, 9.79, 7.67], [3.79, 2.03, 8.94], [1.51, 6.73, 8.7], [0.05, 5.67, 9.04], [2.29, 0.66, 8.93], [3.06, 4.55, 9.0], [0.73, 9.52, 9.04], [4.59, 2.28, 10.0], [1.35, 2.28, 9.87], [2.22, 7.15, 9.76], [3.62, 7.21, 9.73], [0.69, 4.85, 10.65], [3.01, 9.88, 10.62], [2.31, 3.72, 10.84], [4.6, 8.66, 10.73], [3.92, 2.6, 11.14], [1.58, 7.51, 10.97], [4.61, 5.21, 11.79], [3.23, 5.25, 11.74], [2.3, 0.24, 11.77], [0.92, 0.26, 11.74], [1.62, 2.96, 12.53], [3.92, 7.93, 12.53], [2.31, 6.74, 12.72], [0.0, 1.76, 12.72], [0.69, 5.55, 12.91], [3.0, 0.57, 12.91], [2.31, 3.28, 13.68], [3.69, 3.28, 13.68], [0.0, 8.25, 13.68], [1.38, 8.25, 13.68], [3.0, 5.98, 14.46], [0.69, 1.0, 14.46], [0.0, 4.79, 14.64], [2.31, 9.76, 14.64], [1.62, 3.6, 14.83], [3.92, 8.57, 14.83], [2.31, 6.3, 15.61], [0.93, 6.3, 15.61], [0.0, 1.32, 15.61], [3.24, 1.32, 15.61], [3.92, 4.03, 16.38], [1.62, 9.0, 16.38], [0.0, 7.81, 16.57], [2.31, 2.83, 16.57], [3.0, 6.62, 16.76], [0.69, 1.64, 16.76], [0.0, 4.35, 17.53], [1.38, 4.35, 17.53], [2.31, 9.32, 17.53], [3.69, 9.32, 17.53], [0.69, 7.05, 18.3], [3.0, 2.07, 18.3], [2.31, 5.86, 18.49], [0.0, 0.88, 18.49], [3.92, 4.67, 18.68], [1.62, 9.64, 18.68], [4.61, 7.37, 19.46], [3.23, 7.36, 19.47], [2.29, 2.41, 19.41], [0.91, 2.38, 19.44], [1.59, 5.06, 20.12], [3.91, 0.12, 20.23], [2.3, 8.91, 20.43], [4.6, 3.9, 20.36], [0.71, 7.67, 20.61], [2.99, 2.77, 20.54], [2.27, 5.35, 21.27], [3.64, 5.36, 21.37], [4.54, 0.46, 21.43], [1.32, 0.39, 21.47], [3.06, 8.1, 22.09], [0.73, 3.04, 22.08], [0.01, 6.95, 22.32], [2.36, 1.93, 22.13], [1.47, 5.58, 22.38], [3.83, 0.87, 22.5], [2.44, 7.6, 23.21], [1.17, 7.88, 23.6], [0.06, 3.35, 23.26], [3.28, 3.37, 23.28], [2.32, 4.9, 23.96], [3.25, 6.64, 23.85], [0.78, 3.78, 24.33], [2.63, 1.99, 46.95], [0.26, 3.8, 46.95], [1.45, 5.38, 46.44], [3.75, 2.9, 45.9], [2.73, 4.42, 45.39], [0.17, 6.36, 45.39], [0.16, 3.85, 44.2], [2.75, 1.96, 44.21], [3.76, 5.39, 43.75], [1.45, 2.9, 42.98], [0.33, 6.13, 42.64], [2.57, 4.65, 42.64], [2.57, 2.18, 41.28], [0.34, 3.63, 41.28], [1.45, 5.39, 40.97], [3.76, 2.9, 40.15], [2.75, 4.46, 39.72], [0.16, 6.32, 39.73], [0.16, 3.83, 38.52], [2.75, 1.98, 38.52], [3.76, 5.39, 38.09], [1.45, 2.9, 37.28], [0.34, 6.12, 36.97], [2.57, 4.66, 36.97], [2.57, 2.18, 35.59], [0.34, 3.63, 35.59], [1.45, 5.39, 35.28], [3.76, 2.9, 34.47], [2.75, 4.46, 34.04], [0.16, 6.32, 34.04], [0.16, 3.83, 32.84], [2.75, 1.98, 32.84], [3.76, 5.39, 32.41], [1.45, 2.9, 31.59], [0.34, 6.12, 31.29], [2.57, 4.66, 31.29], [2.57, 2.14, 29.91], [0.33, 3.62, 29.95], [1.48, 5.37, 29.62], [3.76, 2.9, 28.81], [2.8, 4.48, 28.41], [0.2, 6.34, 28.44], [0.27, 3.88, 27.28], [2.8, 2.01, 27.1], [3.98, 5.48, 26.82], [1.41, 2.88, 26.05], [0.55, 6.19, 25.75], [2.78, 4.62, 25.73], [2.63, 6.97, 46.95], [0.26, 8.78, 46.95], [1.45, 0.41, 46.44], [3.75, 7.87, 45.9], [2.73, 9.39, 45.39], [0.17, 1.38, 45.39], [0.16, 8.82, 44.2], [2.75, 6.94, 44.21], [3.76, 0.41, 43.75], [1.45, 7.88, 42.98], [0.33, 1.16, 42.64], [2.57, 9.62, 42.64], [2.57, 7.15, 41.28], [0.34, 8.61, 41.28], [1.45, 0.42, 40.97], [3.76, 7.88, 40.15], [2.75, 9.44, 39.72], [0.16, 1.34, 39.73], [0.16, 8.81, 38.52], [2.75, 6.95, 38.52], [3.76, 0.42, 38.09], [1.45, 7.88, 37.28], [0.34, 1.14, 36.97], [2.57, 9.64, 36.97], [2.57, 7.15, 35.59], [0.34, 8.61, 35.59], [1.45, 0.42, 35.28], [3.76, 7.88, 34.47], [2.75, 9.44, 34.04], [0.16, 1.34, 34.04], [0.16, 8.81, 32.84], [2.75, 6.95, 32.84], [3.76, 0.42, 32.41], [1.45, 7.88, 31.59], [0.34, 1.14, 31.29], [2.57, 9.64, 31.29], [2.59, 7.17, 29.9], [0.35, 8.64, 29.88], [1.44, 0.43, 29.58], [3.73, 7.94, 28.77], [2.77, 9.47, 28.35], [0.17, 1.36, 28.34], [0.23, 8.85, 27.11], [2.86, 7.01, 27.12], [3.82, 0.44, 26.62], [1.47, 7.99, 25.78], [0.34, 1.24, 25.54], [2.68, 9.55, 25.55]], "relaxed_positions_A": [[3.03, 3.52, 6.81], [0.85, 1.07, 7.25], [4.58, 2.69, 7.34], [2.39, 4.12, 7.85], [0.99, 4.21, 7.82], [0.04, 0.1, 7.94], [3.38, 9.79, 7.67], [3.79, 2.03, 8.94], [1.51, 6.73, 8.7], [0.05, 5.67, 9.04], [2.29, 0.66, 8.93], [3.06, 4.55, 9.0], [0.73, 9.52, 9.04], [4.59, 2.28, 10.0], [1.35, 2.28, 9.87], [2.22, 7.15, 9.76], [3.62, 7.21, 9.73], [0.69, 4.85, 10.65], [3.01, 9.88, 10.62], [2.31, 3.72, 10.84], [4.6, 8.66, 10.73], [3.92, 2.6, 11.14], [1.58, 7.51, 10.97], [4.61, 5.21, 11.79], [3.23, 5.25, 11.74], [2.3, 0.24, 11.77], [0.92, 0.26, 11.74], [1.62, 2.96, 12.53], [3.92, 7.93, 12.53], [2.31, 6.74, 12.72], [0.0, 1.76, 12.72], [0.69, 5.55, 12.91], [3.0, 0.57, 12.91], [2.31, 3.28, 13.68], [3.69, 3.28, 13.68], [0.0, 8.25, 13.68], [1.38, 8.25, 13.68], [3.0, 5.98, 14.46], [0.69, 1.0, 14.46], [0.0, 4.79, 14.64], [2.31, 9.76, 14.64], [1.62, 3.6, 14.83], [3.92, 8.57, 14.83], [2.31, 6.3, 15.61], [0.93, 6.3, 15.61], [0.0, 1.32, 15.61], [3.24, 1.32, 15.61], [3.92, 4.03, 16.38], [1.62, 9.0, 16.38], [0.0, 7.81, 16.57], [2.31, 2.83, 16.57], [3.0, 6.62, 16.76], [0.69, 1.64, 16.76], [0.0, 4.35, 17.53], [1.38, 4.35, 17.53], [2.31, 9.32, 17.53], [3.69, 9.32, 17.53], [0.69, 7.05, 18.3], [3.0, 2.07, 18.3], [2.31, 5.86, 18.49], [0.0, 0.88, 18.49], [3.92, 4.67, 18.68], [1.62, 9.64, 18.68], [4.61, 7.36, 19.47], [3.24, 7.36, 19.46], [2.29, 2.4, 19.42], [0.92, 2.38, 19.45], [1.6, 5.05, 20.15], [3.91, 0.12, 20.24], [2.3, 8.9, 20.45], [4.61, 3.9, 20.41], [0.69, 7.67, 20.62], [2.99, 2.74, 20.56], [2.26, 5.36, 21.31], [3.62, 5.36, 21.42], [4.55, 0.44, 21.45], [1.32, 0.38, 21.48], [3.03, 8.13, 22.12], [0.69, 3.04, 22.12], [0.0, 6.97, 22.41], [2.36, 1.91, 22.19], [1.47, 5.61, 22.41], [3.83, 0.83, 22.52], [2.43, 7.66, 23.27], [1.18, 7.95, 23.68], [0.04, 3.34, 23.29], [3.26, 3.33, 23.33], [2.33, 4.9, 24.01], [3.23, 6.7, 23.91], [0.76, 3.75, 24.37], [2.64, 2.0, 46.99], [0.27, 3.81, 46.99], [1.46, 5.39, 46.47], [3.76, 2.9, 45.94], [2.74, 4.42, 45.42], [0.18, 6.36, 45.43], [0.17, 3.85, 44.24], [2.76, 1.97, 44.25], [3.77, 5.39, 43.79], [1.47, 2.91, 43.02], [0.35, 6.14, 42.68], [2.58, 4.65, 42.68], [2.58, 2.18, 41.31], [0.35, 3.64, 41.31], [1.47, 5.39, 41.01], [3.77, 2.91, 40.19], [2.76, 4.47, 39.76], [0.17, 6.32, 39.76], [0.17, 3.84, 38.56], [2.76, 1.98, 38.56], [3.77, 5.4, 38.13], [1.47, 2.91, 37.32], [0.35, 6.12, 37.01], [2.58, 4.67, 37.01], [2.58, 2.18, 35.63], [0.35, 3.64, 35.63], [1.47, 5.39, 35.32], [3.77, 2.91, 34.51], [2.76, 4.47, 34.08], [0.17, 6.32, 34.08], [0.17, 3.84, 32.88], [2.76, 1.98, 32.88], [3.77, 5.4, 32.45], [1.47, 2.91, 31.63], [0.35, 6.12, 31.33], [2.58, 4.67, 31.32], [2.59, 2.14, 29.93], [0.35, 3.62, 29.98], [1.5, 5.37, 29.67], [3.78, 2.9, 28.84], [2.82, 4.48, 28.44], [0.22, 6.34, 28.46], [0.29, 3.88, 27.3], [2.82, 2.01, 27.13], [4.0, 5.48, 26.87], [1.42, 2.86, 26.08], [0.55, 6.18, 25.75], [2.8, 4.6, 25.79], [2.64, 6.97, 46.99], [0.27, 8.78, 46.99], [1.46, 0.41, 46.47], [3.76, 7.88, 45.94], [2.74, 9.4, 45.42], [0.18, 1.39, 45.43], [0.17, 8.83, 44.24], [2.76, 6.94, 44.25], [3.77, 0.42, 43.79], [1.47, 7.88, 43.02], [0.35, 1.16, 42.68], [2.58, 9.62, 42.68], [2.58, 7.15, 41.31], [0.35, 8.61, 41.31], [1.47, 0.42, 41.01], [3.77, 7.88, 40.19], [2.76, 9.44, 39.76], [0.17, 1.35, 39.76], [0.17, 8.81, 38.56], [2.76, 6.96, 38.56], [3.77, 0.42, 38.13], [1.47, 7.88, 37.32], [0.35, 1.15, 37.01], [2.58, 9.64, 37.01], [2.58, 7.15, 35.63], [0.35, 8.61, 35.63], [1.47, 0.42, 35.32], [3.77, 7.88, 34.51], [2.76, 9.44, 34.08], [0.17, 1.35, 34.08], [0.17, 8.81, 32.88], [2.76, 6.96, 32.88], [3.77, 0.42, 32.45], [1.47, 7.88, 31.63], [0.35, 1.15, 31.33], [2.58, 9.64, 31.32], [2.6, 7.17, 29.92], [0.35, 8.65, 29.91], [1.45, 0.43, 29.61], [3.75, 7.95, 28.8], [2.78, 9.48, 28.37], [0.19, 1.36, 28.36], [0.24, 8.85, 27.15], [2.87, 7.0, 27.15], [3.84, 0.44, 26.66], [1.5, 7.98, 25.86], [0.36, 1.22, 25.56], [2.71, 9.55, 25.59]], "largest_force_eV_per_A": 0.073}, "notes_on_the_results": {"warnings": ["FeBO₃'s bare levels, and so the dipole, are those of its partly filled plane, and may be far from a real surface's. So may the line-up, where the crystals hardly bond.", "The joined cell has rearranged, moving an atom of O in FeBO₃ by 2.1 Å, and another search could end elsewhere.", "Alone, the slab of FeBO₃ has rearranged, moving an atom of O by 2.2 Å, much as in the joined cell. Its bare levels are that slab's, and the work is measured against it."]}, "run_times": ["structure search with the learned potential PET-MAD and D3 (186 atoms): 520 s on 16 vCPUs (Intel Xeon).", "r²SCAN+rVV10 potentials and edges of a bulk crystal in our DFT code, 2 runs (10 to 12 atoms): 11 to 12 s each on 16 vCPUs (AMD EPYC, Intel Xeon).", "HSE06 band edges of a bulk crystal in our DFT code, 2 runs (10 to 12 atoms): 9 to 19 s each on 16 vCPUs (AMD EPYC).", "r²SCAN+rVV10 relaxation of a slab in our DFT code, 3 runs (90 to 186 atoms): 154 to 1,930 s each on 16 vCPUs (Intel Xeon).", "r²SCAN+rVV10 single point of a slab in our DFT code (186 atoms): 205 s on 60 vCPUs (Intel Xeon).", "r²SCAN+rVV10 single point of a slab in our DFT code, 2 runs (90 to 96 atoms): 53 to 83 s each on 16 vCPUs (AMD EPYC, Intel Xeon)."]}